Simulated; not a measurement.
{"film": "amorphous In–Sn–Zn oxide (In:Sn:Zn = 3:1:2)", "defect": "an oxygen vacancy", "series": "Oxygen vacancies in amorphous In–Sn–Zn oxide (In:Sn:Zn = 3:1:2), from site to site", "method": "Plane-wave PAW DFT in our DFT code, at the one k-point (¼, ¼, ¼) and at the film's own fixed lattice. r²SCAN found the structures, with the middle of a smooth cutoff at 330 eV in the searches and then at 540 eV. HSE06, DD-PBE0 and HISS are single points at those structures, at 510 eV. DD-PBE0 has 1/ε∞ = 0.251 of exact exchange, by the film's calculated ε∞, and HISS is a double range-separated hybrid. An even number of electrons was relaxed without spin, and then tested for a lower magnetic state in r²SCAN, but in the hybrids only at saddles with a narrow gap. \"HSE06, relaxed\" is no single point, but has each structure converged again in HSE06. At each charge DFT relaxed starting structures about the site, and for a full shell that stayed there a learned potential proposed more. The lowest form at the site was taken, which needn't be the lowest in the cell. Where hops were searched, it then settled, step by step, into any lower minimum that it reaches with its electrons kept, either over less than 0.2 eV or, if that minimum is no hop away, by a way no higher than its lowest hop. Values are for the settled form unless they say otherwise. A vacancy lies at that O site of the perfect film which is left over when all O are matched to those by the least movement, so it can move while trapped electrons stay on some of the same metals. An ionised one often settles at another site, and its main level then includes that move. Annealing, which wasn't done, would let an ionised one find lower sites and the glass close up further about it, and so raise its levels. Where no other start held two electrons, some moved metals or an O by 1 to 3 Å to make room for them, and how fast such a form arises is unknown. A hop moves an O or H by over 1.5 Å to another site, or changes what an H is bonded to. It keeps any trapped electrons at every minimum and saddle on its way, and in r²SCAN has a barrier back of at least 0.15 eV. Its barrier is r²SCAN's highest saddle over the start, with no zero-point energy or correction for images. Where it has several, those within 0.1 eV of that one were tested too, and some lower ones, as where its prefactor is large. Its rate adds the waiting time over any of them that lengthens the wait by a quarter or more in some method. An untested one may still be the slowest. A rate is along that one way, and counts no time in any minimum but the start. A hop's end may fall further. A single hop may be undone, so these aren't the activation energies of diffusion. Climbing-image nudged elastic bands (NEBs) ran towards the likeliest neighbouring minima. A saddle was sought at each hump, and any that converged was relaxed down both sides, until saddles, or NEBs with no hump, joined the two ends, or a few rounds had run. The lowest hops found are given, with each sort of end in turn. Rates are from harmonic transition-state theory with quantum modes and no thermal expansion, times Skodje and Truhlar's tunnelling factor for a parabolic barrier. A prefactor is one saddle's rate divided by exp(−barrier/kT), so it includes the zero-point energy, which the barrier leaves out. Every method's rate has r²SCAN's prefactor, in which any other mode within 15 cm⁻¹ of zero counts as 15. The modes are the whole cell's, at the lower cutoff. Structures and charges are r²SCAN's. A metal counts as bonded to O and to H within 2.65 and 2.45 Å for In, 2.6 and 2.35 Å for Sn and 2.5 and 2.25 Å for Zn. A bond to O is broken or made if it passes that by 0.15 Å on both sides. Coordinates are in Å from the O, the vacant site, the H or the middle of two H.", "film's_making": "The film is modelled by 6 cubic and periodic cells of 145 atoms, with no surface and no hydrogen of their own. They're fully oxidised (In at +3, Sn at +4, Zn at +2), so no cation dopes them, and they have no carriers. A learned potential cooled each from a melt, at 30 K/ps from 1,900 to 700 K, at no pressure. Its cations began mixed at random, and cells so small can't show whether they would separate. r²SCAN relaxed the cells to zero pressure, though a cube keeps a shear stress, mostly of 1 to 2 GPa, and aged them: it put a vacancy (neutral, and +2) or a proton at each O, or a hydride beside each metal atom, relaxed, undid that and relaxed again, and kept forms that were over 0.04 eV lower with no O–O or metal–metal bond. A wider search can still find lower ones. A sputtered or ALD film isn't made so, and its structure may differ.", "known_errors": "A random sample of defects was repeated, across some tens of amorphous oxides of In or Sn with various other cations. At the same structures, 55 r²SCAN barriers differed in VASP by 0.04 eV (root mean square; 5% of their mean). Against the RPA at the same structures, 227 barriers differed by 14% of their mean in r²SCAN, 8% in HSE06, 7% in DD-PBE0 and 18% in HISS (root mean squares). On average r²SCAN's were 7% lower, and HISS's 7% higher. The following tests are of the same methods in amorphous In–Ga–Zn oxides, and not in this film. At 34 sites r²SCAN's search was repeated with twice the effort and another seed. Of their 50 lowest barriers, 37 stayed within 0.05 eV. The rest moved by a median of 24%, and three several-fold, mostly as the defect began in another form. At the full cutoff and with opposite finite differences, 12 hops' r²SCAN prefactors moved by 0.08 of a decade (root mean square; 20%), but the harmonic approximation itself wasn't tested. Converged again in cells eight times as large, in r²SCAN at the lower cutoff, 61 barriers moved by 0.10 eV (root mean square; 12% of their mean), and most where the defect rearranges the film widely. Nine more had saddles whose filled level lay over r²SCAN's conduction edge or within 0.3 eV of it, and at least four of those ionised. Even with their electrons kept at the defect, the nine fell by 25% on average (17% in HSE06 at those structures), and two by over 75%. ", "lab_check": "Nothing that this method gives for defects in this film has been checked against measurements. Against six measured amorphous oxides with Sn or Mg, HSE06's gaps were on average 31% too narrow, and HISS's and DD-PBE0's 12 and 15% off (root mean squares). What follows is of the same method in oxides of In, Ga and Zn alone. We found no measured barrier or rate that is known to be this defect's, so these values are unchecked. Models of films' anneals and transistors' drift that were built on like calculations have missed their tests against measurements.", "cell": {"atoms": "In30 Sn10 Zn20 O85", "side_Å": 12.25, "film's_density_g/cm³": 6.55}, "site": "cell 4, site 136 (InSn2), an O that was chosen at random, apart from its cell's others", "charges": [{"charge": "+2", "start": {"vacant_O_site_in_the_perfect_film": {"its_metals_(and_how_many_O_each_has)": "Sn at 2.05 Å (6 O), Sn at 2.08 Å (5 O), In at 2.21 Å (6 O)", "Bader_charge_e": -1.29, "electron's_potential_energy_over_the_mean_at_O_eV": 0.08}}, "search": "11 relaxations at neighbouring places, 16 NEBs and 16 saddles", "hops": [{"hop": "the vacancy moves", "saddles_on_the_way": 3, "film's_change": {"furthest_move": "O by 2.65 Å", "move_over_0.5_Å": "5 O and 1 In", "bonds_broken": "6 In–O", "bonds_made": "4 In–O, 1 Sn–O and 2 Zn–O"}, "saddle": {"its_unstable_mode_moves_most": "O", "moving_O's_metals": "In at 2.07 Å (5 O), In at 2.09 Å (5 O)", "atoms_within_3.5_Å_of_the_moving_O_xyz": "O 0.00 0.00 0.00; In 1.37 1.12 1.08; In -1.09 -1.74 -0.36; O -2.15 -0.91 1.30; O -0.20 2.04 -1.97; Sn -2.64 0.94 0.68; O 0.10 0.83 2.87; Zn -0.87 -0.90 2.75; O 0.24 -2.15 -2.13; O 0.22 -2.93 0.79; In 1.75 -2.42 -0.71; O 2.52 1.96 -0.61; O 0.42 3.14 1.20; Zn 0.92 3.22 -0.89; O 2.99 -1.65 0.73", "imaginary_wavenumber_cm⁻¹": 169}, "end": {"metals_about_the_emptied_site": "In3"}, "end_over_the_start_eV": {"r²SCAN": 1.01, "HSE06": 1.01, "DD-PBE0": 1.02, "HISS": 1.14, "HSE06, relaxed": 1.02}, "barrier_eV": {"r²SCAN": 1.42, "HSE06": 1.46, "DD-PBE0": 1.47, "HISS": 1.59, "HSE06, relaxed": 1.45}, "barrier's_range_across_methods": {"eV": 0.18, "percent_of_their_mean": 12}, "zero-point_change_eV": -0.01, "rates": {"100 °C": {"prefactor_THz": 3.2, "log10_of_the_rate_per_second": {"r²SCAN": -6.6, "HSE06": -7.2, "DD-PBE0": -7.3, "HISS": -9.0, "HSE06, relaxed": -7.1}, "range_in_decades": 2.4}, "250 °C": {"prefactor_THz": 3.1, "log10_of_the_rate_per_second": {"r²SCAN": -1.2, "HSE06": -1.6, "DD-PBE0": -1.6, "HISS": -2.9, "HSE06, relaxed": -1.5}, "range_in_decades": 1.7}, "400 °C": {"prefactor_THz": 3.0, "log10_of_the_rate_per_second": {"r²SCAN": 1.9, "HSE06": 1.6, "DD-PBE0": 1.5, "HISS": 0.5, "HSE06, relaxed": 1.6}, "range_in_decades": 1.3}}}, {"hop": "the vacancy moves", "saddles_on_the_way": 1, "film's_change": {"furthest_move": "O by 2.20 Å", "move_over_0.5_Å": "11 O, 2 In and 3 Zn", "bonds_broken": "4 In–O, 2 Sn–O and 4 Zn–O", "bonds_made": "3 In–O, 2 Sn–O and 3 Zn–O"}, "saddle": {"its_unstable_mode_moves_most": "O", "moving_O's_metals": "Sn at 1.95 Å (5 O), Sn at 2.02 Å (5 O)", "atoms_within_3.5_Å_of_the_moving_O_xyz": "O 0.00 0.00 0.00; Sn 1.25 1.48 -0.26; Sn -0.77 -1.64 0.90; O -1.82 -1.92 -0.74; O 1.70 1.38 1.73; O -2.32 -0.57 1.59; Sn -2.01 1.50 1.49; O 0.73 1.61 -2.35; O 0.14 -1.31 2.70; Zn 1.21 -2.09 -2.23; O -3.11 1.25 -0.22; In 2.16 -0.68 2.49", "imaginary_wavenumber_cm⁻¹": 157}, "end": {"metals_about_the_emptied_site": "Sn2Zn2"}, "end_over_the_start_eV": {"r²SCAN": 1.19, "HSE06": 1.24, "DD-PBE0": 1.25, "HISS": 1.32, "HSE06, relaxed": 1.24}, "barrier_eV": {"r²SCAN": 1.47, "HSE06": 1.52, "DD-PBE0": 1.53, "HISS": 1.61, "HSE06, relaxed": 1.52}, "barrier's_range_across_methods": {"eV": 0.14, "percent_of_their_mean": 9}, "zero-point_change_eV": -0.01, "rates": {"100 °C": {"prefactor_THz": 30.0, "log10_of_the_rate_per_second": {"r²SCAN": -6.4, "HSE06": -7.1, "DD-PBE0": -7.2, "HISS": -8.3, "HSE06, relaxed": -7.0}, "range_in_decades": 1.9}, "250 °C": {"prefactor_THz": 30.0, "log10_of_the_rate_per_second": {"r²SCAN": -0.7, "HSE06": -1.2, "DD-PBE0": -1.2, "HISS": -2.0, "HSE06, relaxed": -1.1}, "range_in_decades": 1.4}, "400 °C": {"prefactor_THz": 30.0, "log10_of_the_rate_per_second": {"r²SCAN": 2.5, "HSE06": 2.1, "DD-PBE0": 2.0, "HISS": 1.4, "HSE06, relaxed": 2.1}, "range_in_decades": 1.1}}}, {"hop": "the vacancy moves", "saddles_on_the_way": 2, "at_the_highest": "a rearrangement on the way", "film's_change": {"furthest_move": "O by 3.15 Å", "move_over_0.5_Å": "5 O and 1 Sn", "bonds_broken": "1 In–O, 1 Sn–O and 2 Zn–O", "bonds_made": "2 In–O and 1 Sn–O"}, "saddle": {"its_unstable_mode_moves_most": "O", "moving_O's_metals": "Sn at 1.96 Å (5 O), Sn at 2.03 Å (5 O)", "atoms_within_3.5_Å_of_the_moving_O_xyz": "O 0.00 0.00 0.00; Sn -0.38 -0.71 -1.79; Sn -0.72 0.41 1.85; O 1.92 1.82 -0.41; O 0.32 -1.19 2.48; O -0.83 2.36 1.18; O -2.25 -1.02 -1.33; O 1.47 -0.41 -2.47; Sn 0.27 2.90 -0.44; In 0.74 -2.67 1.05; O -2.57 -0.32 1.66; O -0.42 -2.83 -1.82; O 2.13 -2.58 -0.62; O -1.31 -2.99 0.97", "imaginary_wavenumber_cm⁻¹": 128}, "end": {"metals_about_the_emptied_site": "InSn2"}, "end_over_the_start_eV": {"r²SCAN": 1.25, "HSE06": 1.25, "DD-PBE0": 1.25, "HISS": 1.2, "HSE06, relaxed": 1.24}, "barrier_eV": {"r²SCAN": 1.49, "HSE06": 1.46, "DD-PBE0": 1.46, "HISS": 1.44, "HSE06, relaxed": 1.44}, "barrier's_range_across_methods": {"eV": 0.05, "percent_of_their_mean": 4}, "zero-point_change_eV": 0.01, "rates": {"100 °C": {"prefactor_THz": 33.0, "log10_of_the_rate_per_second": {"r²SCAN": -6.7, "HSE06": -6.3, "DD-PBE0": -6.3, "HISS": -5.9, "HSE06, relaxed": -6.0}, "range_in_decades": 0.7}, "250 °C": {"prefactor_THz": 37.0, "log10_of_the_rate_per_second": {"r²SCAN": -0.8, "HSE06": -0.5, "DD-PBE0": -0.5, "HISS": -0.3, "HSE06, relaxed": -0.3}, "range_in_decades": 0.5}, "400 °C": {"prefactor_THz": 40.0, "log10_of_the_rate_per_second": {"r²SCAN": 2.4, "HSE06": 2.6, "DD-PBE0": 2.6, "HISS": 2.8, "HSE06, relaxed": 2.8}, "range_in_decades": 0.4}}}]}, {"charge": "0", "start": {"vacant_O_site_in_the_perfect_film": {"its_metals_(and_how_many_O_each_has)": "Sn at 2.05 Å (6 O), Sn at 2.08 Å (5 O), In at 2.21 Å (6 O)", "Bader_charge_e": -1.29, "electron's_potential_energy_over_the_mean_at_O_eV": 0.08}, "trapped_electrons": {"of_the_highest_filled_level": "Sn with 3 O has 11% (and gains 0.97 e), Zn with 5 O has 9% (and gains 0.00 e)", "closest_of_those_metals": "Sn–Zn at 5.07 Å, against 4.08 in the perfect film"}}, "search": "12 relaxations at neighbouring places, 11 NEBs and 14 saddles", "ionising": "It can give electrons to the conduction band. In r²SCAN the lowest such way found has its top 0.23 eV over the start. That is only an upper bound, and has no rate, since the band lies well over its true edge at this k-point.", "hops": "None with a converged saddle and its electrons trapped all the way was found within about 3.5 eV, which doesn't show that there is none.", "notes": ["The search went on past any minimum in which its electrons stayed on the same two metals, or in the same lone pair of a Sn, Sb or Ge, and counted that as its own site."]}], "note_on_the_runs": "A run of rough relaxations has up to four, with the time of all and the steps of the longest.", "run_times": ["rough r²SCAN relaxations of a search, in our DFT code, 6 runs (144 atoms): 337 to 803 s each on 4 vCPUs (AMD EPYC, Intel Xeon).", "rough r²SCAN bands, with their saddles and descents, in our DFT code, 27 runs (144 atoms): 175 to 2,550 s each on 4 vCPUs (AMD EPYC, Intel Xeon).", "r²SCAN saddle search and single point, in our DFT code, 4 runs (144 atoms): 156 to 314 s each on 8 vCPUs (AMD EPYC, Intel Xeon).", "single points in HSE06, DD-PBE0, HISS, with the search for lower states, in our DFT code, 6 runs (144 atoms): 39 to 58 s each on one H100.", "HSE06 saddle search and single point, in our DFT code, 3 runs (144 atoms): 27 to 31 s each on one H100.", "r²SCAN relaxation and single point, in our DFT code, 3 runs (144 atoms): 116 to 512 s each on 8 vCPUs (AMD EPYC, Intel Xeon).", "HSE06 relaxation and single point, in our DFT code, 3 runs (144 atoms): 19 to 24 s each on one H100.", "the whole cell's rough r²SCAN force constants, by finite differences, in our DFT code, 4 runs (144 atoms): 131 to 171 s each on one H100."]}